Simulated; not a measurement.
{"formula": "Rb6At2Cl3", "space_group": "C2/m", "property": "Bader charges", "method": {"name": "r²SCAN+rVV10, with Bader's analysis of the density", "program": "our DFT code", "known_error": "In our tests on over 100 crystals, our DFT code's and VASP's mean charges of an element differed by 0.01 e in the median, and by about 0.3 e at most, in perchlorates, where our DFT code's match a calculation with all the electrons."}, "notes": ["A Bader charge is not an oxidation state: in a salt it's usually smaller, and in an alloy it also counts how the atoms share the space.", "Our own script averages the atoms' charges, and gives any maximum of the density on a bond between two like atoms of a non-metal or metalloid to those atoms.", "Electrons between the atoms, as in an electride, count as an atom's unless the density has a maximum there.", "The values leave out spin–orbit coupling.", "The remaining notes are on the crystal's structure and ground state.", "Nearly all the compounds of At from which the hull is built are copies of like elements' compounds, so a missing competing phase is likelier than usual.", "Spin–orbit coupling, left out unless a result names it, is strong in At. In our r²SCAN tests it raised four astatides' formation energies by 0.2 eV per At atom, lowered KAtF₄'s by as much, and narrowed the astatides' gaps by up to 0.9 eV."], "caution": "The crystal's structure or ground state is in some doubt; see the notes after the results.", "structure": {"cell": {"a": 8.475, "b": 14.669, "c": 8.595, "beta": 109.17}, "sites": [["Rb", "4i", 0.2716, 0, 0.2802], ["Rb", "8j", 0.2444, 0.1615, 0.7181], ["At", "4g", 0, 0.1666, 0], ["Cl", "2c", 0, 0, 0.5], ["Cl", "4h", 0, 0.3301, 0.5]], "relaxed_in": "r²SCAN+rVV10", "starting_structure": "a guess, made by putting other elements into another crystal's structure, with its cell estimated from like compounds, by learned potentials and a fit to DFT's volumes"}, "values": {"mean_charges_e": {"Rb": 0.79, "At": -0.83, "Cl": -0.88}, "mean_basin_volumes_Å3": {"Rb": 33.7, "At": 69.6, "Cl": 42.9}, "electrons_outside_the_atoms_per_formula_unit": 0.45}, "ground_state": {"method": "r²SCAN+rVV10", "program": "our DFT code", "energy_above_hull_meV_per_atom": 53, "magnetic_order": "ferromagnetic", "kind_of_order_is_decided_in_this_method": false}, "notes_on_the_results": {"notes": ["The density has maxima away from the nuclei, whose 0.45 electrons per formula unit belong to no atom.", "The basins leave out 7% of the cell, where the density is under 0.001 electrons per bohr³ or belongs to no atom.", "The remaining notes are on the crystal's structure and ground state.", "The magnetic order is undecided, since a rougher run with opposed spins, which are slight within the atomic spheres, ended near or below parallel spins and wasn't followed up. DFT often gives a metal weak moments that the real one lacks, so this one's may not be real.", "The ground state's bands, in r²SCAN+rVV10, touch or overlap only slightly, and that functional can close a real gap."]}, "run_times": {"this_property": ["Our DFT code, r²SCAN+rVV10 single point with Bader charges (11 atoms, 192 k-points, spin-polarised): 78 s on 16 vCPUs (Intel Xeon)."]}}